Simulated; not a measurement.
{"subject": "a clean grain boundary", "material": "TiN (rock salt)", "boundary": "Σ17 (223)[1-10] symmetric tilt boundary", "method": "Plane-wave PAW DFT in our DFT code, at 0 K, without vibrations or spin–orbit coupling. The cell is a periodic bicrystal of 96 atoms, with two equivalent boundaries about 13 Å apart. r²SCAN relaxed its atoms (to 0.01 eV/Å, from a shaken start in place of the program's test for saddles) and its third vector, with the other two held at r²SCAN's bulk lattice. The boundary's energy is the bicrystal's excess over the perfect crystal, on the same k-points in the plane. The work of separation is the energy to part one boundary into two faces in 2 times its repeat, so it has no plastic work and no larger reconstruction. The faces are as the cut leaves them, and may keep part of the boundary. They may also be rough, or rebuild within that repeat as they relax. r²SCAN relaxed the faces on a coarser mesh, and their energy is on one as fine as the bicrystal's. The values in PBEsol and RPBE are single points on r²SCAN's structures, scaled evenly to each method's own bulk volume. The bicrystal's mesh has 96 k-points, a Gaussian smearing of 0.15 eV is extrapolated to none, and the smooth cutoff's middle is 510 eV in r²SCAN, 480 eV in PBEsol and 480 eV in RPBE. The search for lower electronic states was on for these energies.", "search": "Potentials only proposed the structures. 488 trials, many with annealing, varied the grains' slide and the boundary's number of atoms, in repeats of up to 2 coincidence cells, at the crystal's own composition. Most ran on the learned potential NEP89, and the learned potential PET-MAD ranked the best. The first two searches, which were independent, ended on the same energy. r²SCAN relaxed 5 candidates, and this is the lowest that ended soundly, or the simplest within 0.003 J/m² plus 0.7% of it. The cut is the weaker in r²SCAN of the two weakest that the potential found in 784 trials, in the boundary's own repeat and a larger one. It tried flat and wavy cuts, and others from annealing which side each atom goes to, on a fitted count of broken bonds.", "lab_check": "Our energies of conducting compounds' boundaries have no lab check, as we found no usable measurement.", "our_tests": "These are of samples from all our crystals. Of 62 boundaries searched again, about three times as long and from other seeds, 4 fell by 3 to 5% in energy and no other by over 1%. In 30, grains 1.7 times as thick changed the energy by 1.3% on average (at most 6.5%), and the excess volume by 0.03 Å (10% of its mean). Relaxing 13 again, with no symmetry and the program's own tolerances and test for saddles, left 12 within 0.5%, while one grain of the other transformed. On six, VASP's r²SCAN was within 3% of our DFT code's in the work of separation, and in the energy within 4%, or 0.003 J/m² for a twin of 0.02.", "doubts": ["Its work of separation is an upper bound, as a larger repeat or a further search may find a weaker cut."], "geometry": {"relation": "The upper grain is the lower one turned by 180° about the boundary's normal.", "disorientation_deg": 61.9, "lower_grain's_directions": {"x": "[1-10]", "y": "[33-4]"}, "r²SCAN_lattice_constants_A": [4.232, 4.232, 4.232], "in_series": ["symmetric tilt about [1-10], at 86.6° (the tilt angle, which is 0° on (001))"]}, "boundary_energy_J_m2": {"r²SCAN": 2.433, "PBEsol": 2.487, "RPBE": 2.125}, "work_of_separation_J_m2": {"r²SCAN": 3.46, "PBEsol": 3.67, "RPBE": 2.53}, "agreement": "The methods agree on the sign of the boundary's energy, and span 15% of r²SCAN's value. The methods agree on the sign of the work of separation, and span 33% of r²SCAN's value.", "r²SCAN_plain_faces": {"about": "r²SCAN relaxed the perfect crystal's slab, 14 Å thick or more and in its smallest repeat, at the flat cut on this plane that the potential found weakest. Where the grains' planes differ, it's the mean of their two slabs. They weren't rebuilt, and here lie well above the faces that the boundary's own cut leaves. The work to those faces is the work of that cleaving less the boundary's energy.", "work_of_cleaving_the_perfect_crystal_J_m2": 6.46, "work_of_separation_to_those_faces_J_m2": 4.03}, "r²SCAN_form": {"about": "A bond joins unlike atoms within 2.64 Å, so any between like atoms go uncounted. An atom is disturbed if its nearest shells, of twelve or more atoms, lie, as a root mean square, over a tenth of the shortest bond from their places in either grain. A hole's radius is the distance from its middle to the nearest nucleus. Counts are for one boundary.", "excess_volume_A3_per_A2": 0.37, "repeat_in_coincidence_cells": 1, "repeat's_area_A2": 36.9, "the_boundary's_plane_is": "a mirror", "disturbed_atoms_per_nm2": 43.3, "net_bonds_missing_per_nm2": 10.8, "bonds_cut_in_separation_per_nm2": 29.8, "shortest_distances_A": {"bicrystal": {"N–N": 2.35, "N–Ti": 1.98, "Ti–Ti": 2.5}, "bulk": {"N–N": 2.99, "N–Ti": 2.12, "Ti–Ti": 2.99}}, "roomiest_hole's_radius_A": {"bicrystal": 1.96, "bulk": 1.83}}, "r²SCAN_sites": {"about": "The 12 most disturbed of the boundary's unlike sites, and then the bulk's.", "columns": ["element", "height_over_the_boundary_A", "in_each_repeat", "bonds", "shortest_bond_A", "mean_bond_A", "voronoi_volume_A3", "bader_charge_e"], "rows": [["N", 0.0, 1, 6, 2.12, 2.14, 10.1, -1.72], ["Ti", 0.0, 1, 6, 2.11, 2.12, 9.9, 1.75], ["N", 0.0, 1, 4, 2.16, 2.16, 12.7, -1.71], ["Ti", 0.0, 1, 6, 2.22, 2.33, 12.7, 1.48], ["Ti", 1.25, 2, 5, 1.98, 2.06, 10.1, 1.59], ["N", 1.17, 2, 5, 1.98, 2.05, 9.9, -1.63], ["Ti", 1.32, 2, 6, 2.12, 2.16, 10.1, 1.81], ["N", 1.37, 2, 6, 2.13, 2.16, 10.0, -1.78], ["Ti", 2.0, 2, 5, 2.02, 2.06, 10.0, 1.86], ["N", 2.0, 2, 6, 2.02, 2.15, 9.9, -1.79], ["N", 2.51, 2, 6, 1.98, 2.11, 9.4, -1.82], ["N", 2.95, 2, 6, 2.1, 2.12, 9.6, -1.85], ["Ti", "bulk", null, 6, 2.12, 2.12, 9.5, 1.83], ["N", "bulk", null, 6, 2.12, 2.12, 9.5, -1.83]]}, "r²SCAN_other_forms": [{"repeat_in_coincidence_cells": 1, "boundary_energy_J_m2": 2.567, "excess_volume_A3_per_A2": 0.66}, {"repeat_in_coincidence_cells": 2, "boundary_energy_J_m2": 2.628, "excess_volume_A3_per_A2": 0.53}], "r²SCAN_structure": {"about": "The relaxed bicrystal, in Cartesian Å. One boundary lies at z = 12.68, and the other at about 0.", "cell": [[2.993, 0.0, 0.0], [0.0, 12.339, 0.0], [0.0, 0.0, 25.367]], "atoms": ["N 2.24 1.12 0.00", "N 0.75 10.99 0.00", "Ti 0.75 7.24 0.00", "Ti 2.24 4.73 0.00", "N 2.24 8.16 1.17", "Ti 0.75 2.03 1.25", "Ti 2.24 11.80 1.32", "N 0.75 5.61 1.37", "Ti 0.75 9.23 2.00", "N 2.24 3.15 2.00", "Ti 2.24 6.66 2.47", "N 0.75 0.51 2.51", "N 2.24 10.36 2.95", "Ti 0.75 4.18 2.98", "N 0.75 7.80 3.52", "Ti 2.24 1.62 3.60", "Ti 0.75 11.43 3.97", "N 2.24 5.27 4.03", "Ti 2.24 8.90 4.55", "N 0.75 2.73 4.57", "Ti 0.75 6.35 5.07", "N 2.24 0.16 5.07", "N 0.75 9.98 5.56", "Ti 2.24 3.83 5.57", "N 2.24 7.44 6.08", "Ti 0.75 1.29 6.11", "Ti 2.24 11.05 6.58", "N 0.75 4.90 6.61", "Ti 0.75 8.51 7.11", "N 2.24 2.36 7.13", "N 0.75 12.18 7.61", "Ti 2.24 5.99 7.61", "N 2.24 9.61 8.11", "Ti 0.75 3.44 8.13", "N 0.75 7.07 8.65", "Ti 2.24 0.91 8.72", "Ti 0.75 10.72 9.08", "N 2.24 4.54 9.17", "Ti 2.24 8.16 9.70", "N 0.75 1.98 9.73", "N 2.24 11.83 10.17", "Ti 0.75 5.67 10.21", "N 0.75 9.19 10.68", "Ti 2.24 3.11 10.68", "N 2.24 6.72 11.31", "Ti 0.75 0.54 11.36", "Ti 2.24 10.31 11.44", "N 0.75 4.18 11.51", "N 0.75 11.22 12.68", "N 2.24 1.35 12.68", "Ti 2.24 5.10 12.68", "Ti 0.75 7.61 12.68", "N 0.75 4.18 13.86", "Ti 2.24 10.31 13.93", "Ti 0.75 0.54 14.01", "N 2.24 6.72 14.06", "Ti 2.24 3.11 14.69", "N 0.75 9.19 14.69", "Ti 0.75 5.67 15.16", "N 2.24 11.83 15.20", "N 0.75 1.98 15.63", "Ti 2.24 8.16 15.67", "N 2.24 4.54 16.20", "Ti 0.75 10.72 16.28", "Ti 2.24 0.91 16.65", "N 0.75 7.07 16.72", "Ti 0.75 3.44 17.24", "N 2.24 9.61 17.25", "Ti 2.24 5.99 17.75", "N 0.75 12.18 17.76", "N 2.24 2.36 18.24", "Ti 0.75 8.51 18.25", "N 0.75 4.90 18.76", "Ti 2.24 11.05 18.79", "Ti 0.75 1.29 19.26", "N 2.24 7.44 19.29", "Ti 2.24 3.83 19.80", "N 0.75 9.98 19.81", "N 2.24 0.16 20.30", "Ti 0.75 6.35 20.30", "N 0.75 2.73 20.80", "Ti 2.24 8.90 20.81", "N 2.24 5.27 21.33", "Ti 0.75 11.43 21.40", "Ti 2.24 1.62 21.77", "N 0.75 7.80 21.85", "Ti 0.75 4.18 22.38", "N 2.24 10.36 22.42", "N 0.75 0.51 22.86", "Ti 2.24 6.66 22.89", "N 2.24 3.15 23.36", "Ti 0.75 9.23 23.36", "N 0.75 5.61 23.99", "Ti 2.24 11.80 24.04", "Ti 0.75 2.03 24.12", "N 2.24 8.16 24.19"]}, "run_times": ["search for the boundary's low forms, on the learned potential NEP89 (in LAMMPS) and the learned potential PET-MAD, 2 runs: 717 to 753 s each on 16 vCPUs (AMD EPYC).", "r²SCAN relaxation of the bulk, in our DFT code (2 atoms): 16 s on 16 vCPUs (AMD EPYC).", "r²SCAN relaxation of one form of the boundary, with single points of it and of the perfect crystal, in our DFT code, 4 runs (92 to 96 atoms): 221 to 609 s each on 16 vCPUs (AMD EPYC).", "r²SCAN relaxation of one form of the boundary, with single points of it and of the perfect crystal, in our DFT code (184 atoms): 419 s on 32 vCPUs (AMD EPYC).", "r²SCAN single points of the bicrystal and the perfect crystal, in our DFT code, 2 runs (50 atoms): 1,220 to 3,862 s each on 16 vCPUs (AMD EPYC, Intel Xeon).", "search for the weakest cut, on the learned potential PET-MAD, 2 runs (96 to 192 atoms): 57 to 177 s each on 16 vCPUs (AMD EPYC).", "r²SCAN relaxation and single point of the cleaved cell, in our DFT code, 2 runs (96 atoms): 1,834 to 1,942 s each on 32 vCPUs (AMD EPYC).", "search for the weakest cut, by annealing on broken bonds and then on the learned potential PET-MAD, 2 runs (96 to 192 atoms): 232 to 254 s each on 16 vCPUs (AMD EPYC, Intel Xeon).", "r²SCAN relaxation and single point of the cleaved cell, in our DFT code, 3 runs (56 to 192 atoms): 83 to 571 s each on one H100.", "PBEsol relaxation of the bulk, in our DFT code (2 atoms): 14 s on 16 vCPUs (AMD EPYC).", "PBEsol single points of the bicrystal and the perfect crystal, in our DFT code (50 atoms): 631 s on 16 vCPUs (AMD EPYC).", "PBEsol single point of the cleaved cell, in our DFT code (192 atoms): 60 s on one H100.", "RPBE relaxation of the bulk, in our DFT code (2 atoms): 17 s on 16 vCPUs (AMD EPYC).", "RPBE single points of the bicrystal and the perfect crystal, in our DFT code (50 atoms): 634 s on 16 vCPUs (AMD EPYC).", "RPBE single point of the cleaved cell, in our DFT code (192 atoms): 55 s on one H100.", "r²SCAN single points of the bicrystal and the perfect crystal, in our DFT code (184 atoms): 1,184 s on 32 vCPUs (AMD EPYC).", "search for the perfect crystal's weakest flat cut, on the learned potential PET-MAD (56 atoms): 25 s on 8 vCPUs (Intel Xeon)."]}